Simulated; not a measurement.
{"property": "local vibrational modes of a defect", "host": "wurtzite AlN", "formula": "AlN", "defect": "an interstitial Al", "symbol": "Al_i", "charge": "+3", "space_group_of_the_host": "P6_3mc", "series": ["Local modes of an interstitial atom in wurtzite AlN", "Local modes of Al_i in wurtzite AlN, by charge", "Local modes of Al_i(+3) across hosts"], "method": "Every value is calculated by DFT, and not measured, in the plane-wave PAW program VASP 6.6.1, and is in the meta-GGA r²SCAN unless it's under another method's name. The cell has 72 sites, on the lattice of r²SCAN in our DFT code, with one mean-value k-point, a cutoff of 500 eV and the PAW files Al and N_GW_new. Its charge has a uniform background, and its forces no correction for that. Each run began with a rough one in PBEsol, from neutral atoms, whose mismatch in charge can set off a BRMIX warning there. The form and spin that it starts from were the lowest at this charge in HSE06, in a search of many sites, shapes and spins in our DFT code, in which this charge is stable for some Fermi levels. That leaves out states whose carrier spreads into the host's bands. Such a search misses a lower form in about 4% of cases. r²SCAN relaxed that start, and moved the light atom (Al#1) by ±0.02 Å along three axes. The other force constants began as the perfect supercell's in r²SCAN, with guessed springs for new bonds. Those that a local mode needs were then calculated, by further moves along it, until at least 95% of it lay along calculated moves. That analysis is by our own code. To compare methods, the screened hybrid HSE06 and the GGAs PBEsol and RPBE were each set to relax the defect in that cell, and to move it there along the highest of those modes, up to three (only the highest of a degenerate set), allowing for a small change in their shape. All keep that one lattice. Each method's own would change its values. There is no dispersion term, spin–orbit coupling, temperature or zero-point expansion of the lattice.", "lab_check": "For modes of heavier atoms, r²SCAN passed a check against 45 measured lines in semiconductors, with none in an oxide. It found no mode for one. Its harmonic values of the rest were 2.0% off on average and 9% at worst, and its changes between defects in one host were 8% off, with the right sign in 269 of the 270 that were over 3%. HSE06 was about 2% off, and PBEsol and RPBE 3 to 4% too low. Over both H and heavier atoms, 45 isotope shifts were 4.6% off. Most of the measured lines were read in abstracts, reviews and tables, and no mode in a gap of the host's bands was among them.", "known_error": "In 95 defects in oxides, nitrides and other crystals with wide gaps, a cell of about twice this size changed local modes by 0.5% on average and 2.6% at most, but for one that relaxed otherwise. A 2×2×2 k-mesh changed those of about 120 defects by 0.2% on average and 3% at most. Harder PAW files at 950 eV changed 115 defects' modes by 0.5% on average and 7% at most. Moving every atom changed three defects' by at most 0.2%. A mode near a band's edge can count as local in one cell and not in another, and one can be missed if it's weakly localised, above all in a gap, or if it lies mostly on a displaced neighbour. Under 1,000 cm⁻¹ HSE06's values, which come from its forces, are now and then rough. ", "definitions": "A local mode here lies outside the perfect crystal's phonon bands (over 1% above their top, or in a gap and 2.5% clear of them), and has at least 30% of its kinetic energy on the light atoms and their neighbours. The defect's other atoms may have modes of their own, which are given apart, and only where they were calculated and lie over 2% above the bands. The point group is that of the atoms within about 3 Å of the defect, to 0.05 Å. Modes that it makes degenerate are given as one, at their mean, since the cell's shape and its k-points can split them, and can lower the point group too. Wavenumbers are harmonic unless they're called anharmonic, and are for each element's commonest isotope. Whether a mode shows in infrared absorption or Raman scattering isn't calculated. A light atom's force constants and own wavenumbers are with every other atom held, along its three principal axes, and aren't lines of a spectrum. Its quartiles are those of the wavenumbers among which its kinetic energy along that axis is shared once all atoms move. Inside the host's bands these are rough, since they rest mostly on the perfect crystal's force constants, and are no sharp lines. A small v is a vacancy.", "structure_in_r²SCAN": {"shape": "One Al lies between the sites, with 5 N at 1.82 to 2.14 Å and 5 Al at 2.40 to 2.50 Å. Of the host's other atoms, these have drawn together: N–Al from 3.08 to 2.01 Å and Al–Al from 3.07 to 2.51 Å. Of the host's other atoms, these have drawn apart: N–Al from 1.90 to 2.96 Å.", "point_group": "Cs", "atoms_Å": {"Al#1": "0.000 0.000 0.000", "N#2": "1.220 0.707 1.157", "N#3": "-0.210 -1.806 0.891", "N#4": "-1.676 0.714 0.894", "N#5": "-0.269 1.534 -1.462", "N#6": "1.200 -0.999 -1.462", "Al#7": "-0.310 -2.131 -1.069", "Al#8": "-2.003 0.793 -1.068", "Al#9": "1.432 0.828 -1.794", "Al#10": "1.403 -1.086 1.766", "Al#11": "-0.240 1.763 1.763", "N#12": "1.319 0.764 -3.801", "N#13": "-0.267 -3.854 -1.550", "Al#14": "3.002 1.737 -3.523", "N#15": "2.969 1.708 -1.616"}, "largest_force_left_eV/Å": 0.004}, "electrons_in_r²SCAN": {"net_spin_μB": 0, "least_gap_within_one_spin_at_the_k_point_eV": 5.64, "energies_of_other_net_spins_above_it_unrelaxed_eV": {"2 μB": 5.61}}, "top_of_the_host's_phonon_bands_in_r²SCAN": "898 cm⁻¹, from the force constants of a perfect cell of 160 sites. Those lack the long-range field of the longest longitudinal optical waves, which may lie higher, or in a gap. Without that field a gap among the optical bands can also close, and a mode in it then isn't listed.", "local_modes": [{"r²SCAN_wavenumber_cm⁻¹": 924, "degeneracy": 1, "lies": "3% above the host's phonon bands, but so near them that the longest longitudinal optical waves, which the cell lacks, may reach it", "motion": "It's mostly a motion of other atoms, with under a tenth of its kinetic energy on Al#1.", "shares_of_its_kinetic_energy": {"N#15": 0.36, "Al#9": 0.15, "N#2": 0.1, "N#13": 0.07, "Al#7": 0.04, "Al#1": 0.03, "Al#8": 0.03}, "moves_for_a_longest_of_1": {"Al#1": "-0.10 -0.07 -0.17", "N#2": "0.39 0.25 0.22", "N#3": "-0.03 -0.08 0.08", "N#4": "-0.10 0.04 0.10", "N#5": "0.07 0.07 0.00", "N#6": "0.08 0.04 -0.01", "Al#7": "0.01 0.23 0.05", "Al#8": "0.17 -0.10 0.04", "Al#9": "-0.39 -0.24 -0.02", "N#12": "0.00 0.03 -0.11", "N#13": "0.01 -0.42 -0.07", "Al#14": "-0.02 -0.06 -0.07", "N#15": "0.79 0.50 0.35"}, "changes_of_bonds_with_those_moves": {"Al#1–N#2": 0.7, "Al#1–N#3": 0.11, "Al#1–N#4": 0.16, "Al#1–Al#7": -0.37, "Al#1–Al#8": -0.33, "Al#1–Al#9": -0.34, "Al#1–Al#10": 0.13, "Al#1–Al#11": 0.14}, "isotopes_in_r²SCAN": [{"change": "¹⁵N in place of ¹⁴N at N#15", "wavenumber_cm⁻¹": 916, "shift_cm⁻¹": -7.8}], "by_method_cm⁻¹": {"r²SCAN": 924, "HSE06": 923, "PBEsol": 905, "RPBE": 911}, "methods'_range_as_%_of_their_mean": 2.1}, {"r²SCAN_wavenumber_cm⁻¹": 604, "degeneracy": 1, "lies": "in the gap between the host's phonon bands, from 577 to 623 cm⁻¹", "motion": "It's mostly a motion of other atoms, with under a tenth of its kinetic energy on Al#1.", "shares_of_its_kinetic_energy": {"Al#9": 0.1, "Al#14": 0.09, "Al#1": 0.09, "N#12": 0.09, "N#15": 0.06, "N#6": 0.04, "Al#8": 0.03, "Al#7": 0.02, "N#2": 0.02}, "moves_for_a_longest_of_1": {"Al#1": "-0.15 -0.37 0.62", "N#2": "0.08 0.14 -0.47", "N#3": "0.13 0.03 -0.22", "N#4": "-0.28 0.23 -0.20", "N#5": "0.26 0.20 0.24", "N#6": "0.62 -0.02 0.26", "Al#7": "-0.26 -0.04 0.25", "Al#8": "-0.39 -0.15 -0.01", "Al#9": "0.34 0.17 -0.69", "Al#10": "-0.27 -0.13 -0.16", "Al#11": "-0.10 -0.05 -0.09", "N#12": "0.19 0.10 0.98", "N#13": "-0.11 -0.01 -0.02", "Al#14": "-0.60 -0.26 0.34", "N#15": "0.57 0.33 -0.45"}, "changes_of_bonds_with_those_moves": {"Al#1–N#2": -0.34, "Al#1–N#3": -0.75, "Al#1–N#5": 0.61, "Al#1–N#6": 0.52, "Al#1–Al#7": -0.11, "Al#1–Al#8": 0.55, "Al#1–Al#9": 1.43, "Al#1–Al#10": -0.72, "Al#1–Al#11": -0.29}, "by_method_cm⁻¹": {"r²SCAN": 604, "HSE06": 600, "PBEsol": 589, "RPBE": 592}, "methods'_range_as_%_of_their_mean": 2.5}], "light_atoms_in_r²SCAN": [{"atom": "Al#1", "neighbours_Å": {"N#2": 1.824, "N#3": 2.024, "N#4": 2.029, "N#5": 2.136, "N#6": 2.139, "Al#7": 2.404, "Al#8": 2.405, "Al#9": 2.44, "Al#10": 2.504, "Al#11": 2.505}, "principal_axes": [{"axis": "-0.63 -0.37 -0.69", "force_constant_eV/Å²": 27.2, "own_wavenumber_cm⁻¹": 524, "quartiles_cm⁻¹": [240, 500, 620]}, {"axis": "0.45 -0.89 0.07", "force_constant_eV/Å²": 17.2, "own_wavenumber_cm⁻¹": 416, "quartiles_cm⁻¹": [220, 310, 520]}, {"axis": "-0.64 -0.26 0.72", "force_constant_eV/Å²": 15.9, "own_wavenumber_cm⁻¹": 401, "quartiles_cm⁻¹": [220, 300, 490]}]}], "bonds_by_method_Å": {"Al#1–N#2": {"r²SCAN": 1.824, "HSE06": 1.824, "PBEsol": 1.834, "RPBE": 1.835}}, "host_crystal": {"primitive_cell_Å": ["3.1071 0.0000 0.0000", "-1.5536 2.6908 0.0000", "0.0000 0.0000 4.9789"], "supercell_matrices": {"72 sites": [[-3, -1, -1], [3, 1, -1], [0, -3, 1]]}}, "run_times": ["r²SCAN relaxation, force constants and local modes, in VASP, in the small cell (73 atoms): 5,870 s on 16 vCPUs (AMD EPYC).", "HSE06 relaxation and displacements, in VASP, in the small cell (73 atoms): 1,154 s on 16 vCPUs (Intel Xeon).", "PBEsol relaxation and displacements, in VASP, in the small cell (73 atoms): 203 s on 16 vCPUs (AMD EPYC).", "RPBE relaxation and displacements, in VASP, in the small cell (73 atoms): 192 s on 16 vCPUs (AMD EPYC).", "r²SCAN single point at another spin, in VASP, in the small cell (73 atoms): 130 s on 16 vCPUs (AMD EPYC)."]}